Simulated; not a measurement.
{"film": "amorphous In₂O₃", "defect": "an added O₂ molecule", "series": "O₂ molecules in amorphous In₂O₃, from site to site", "method": "Plane-wave PAW DFT in our DFT code, at the one k-point (¼, ¼, ¼) and at the film's own fixed lattice. r²SCAN found the structures, with the middle of a smooth cutoff at 330 eV in the searches and then at 540 eV. HSE06, DD-PBE0 and HISS are single points at those structures, at 510 eV. DD-PBE0 has 1/ε∞ = 0.243 of exact exchange, by the film's calculated ε∞, and HISS is a double range-separated hybrid. An even number of electrons was relaxed without spin, and then tested for a lower magnetic state in r²SCAN, but not in the hybrids. \"HSE06, relaxed\" is no single point, but has each structure converged again in HSE06. At each charge DFT relaxed starting structures about the site. Where a first round of those gave a form of the wanted sort, with an even number of electrons, a learned potential proposed more. The lowest form of that sort was taken, which needn't be the lowest in the cell. Where hops were searched, it then settled, step by step, into any lower minimum that it reaches with its charge kept, either over less than 0.2 eV or, if that minimum is no hop away, by a way no higher than its lowest hop. The film wasn't annealed about it. The two added O stay bonded: as a molecule at 0, a superoxide at −1 and a peroxide at −2. Unlike other even forms, the molecule was relaxed with spin, as a triplet, and has to keep at least 1.4 of its spin of 2 on its own atoms. Two separate added O may lie lower, and so may the charge −4, as two oxide ions. The first starts lay within about 3.5 Å of the chosen O, and were followed wherever they relaxed to. No dispersion correction was added, which would lower a molecule's energy in the film. Its turning and rattling are treated as harmonic vibrations, which is crude in a wide void. A hop moves the defect by over 1.5 Å, or changes which anions are bonded to each other. It keeps its charge all the way, and in r²SCAN has a barrier back of at least 0.15 eV. Ways on which the charge leaves for a band weren't aimed at, and don't count. A hop may only cross the void that it's in, and leaving that can take several times as much, so the lowest doesn't show how mobile it is. It starts beside its cell's widest void, so the barriers to leaving that are probably higher than those between narrower places. Only the triplet's moves to other voids were aimed at, and at most sites only to those in which the molecule has at least 1.6 of its spin. That shuts out narrow voids, and any where it shares its spin with the film's O. A way counts if it keeps 1.4 at every minimum, though it may have less at a saddle. Splitting, or bonding to the film's O as a singlet, may be easier. A hop's barrier is r²SCAN's highest saddle over the start, with no zero-point energy or correction for images. Where it has several, those within 0.1 eV of that one were tested too, and some lower ones, as where its prefactor is large. Its rate adds the waiting time over any of them that lengthens the wait by a quarter or more in some method. An untested one may still be the slowest. A rate is along that one way, and counts no time in any minimum but the start. A hop's end may fall further. A single hop may be undone, so these aren't the activation energies of diffusion. Climbing-image nudged elastic bands (NEBs) ran towards the likeliest neighbouring minima. A saddle was sought at each hump, and any that converged was relaxed down both sides, until saddles, or NEBs with no hump, joined the two ends, or a few rounds had run. The lowest hops found are given, with each sort of end in turn. Rates are from harmonic transition-state theory with quantum modes and no thermal expansion, times Skodje and Truhlar's tunnelling factor for a parabolic barrier. A prefactor is one saddle's rate divided by exp(−barrier/kT), so it includes the zero-point energy, which the barrier leaves out. Every method's rate has r²SCAN's prefactor, in which any other mode within 15 cm⁻¹ of zero counts as 15. The modes are the whole cell's, at the lower cutoff. Structures and charges are r²SCAN's. A way that was still unjoined after a few rounds of NEBs was dropped, unless those put it under every joined hop, in which case more were run. In, Ga and Zn count as bonded to O, F or N within 2.65, 2.35 and 2.5 Å, and to Cl within 0.35 more. Two anions are bonded within 2.1 Å, or 2.3 with Cl. A metal's count of O leaves out an added O₂. Its bond to O is broken or made if it passes that length by 0.15 Å on both sides.", "film's_making": "The film is modelled by 7 cubic, periodic and stoichiometric cells of 180 atoms, with no surface and no hydrogen of their own. A learned potential cooled each from a melt, at 30 K/ps from 1,900 to 700 K, at no pressure. Most compositions were cooled more slowly, but those like this one then tend to crystallise. 5 more of this film's cells were dropped for beginning to crystallise. r²SCAN relaxed the cells to zero pressure, though a cube keeps a shear stress of about 1 GPa, and aged them: it put a vacancy (neutral, and +2) or a proton at each O, or a hydride beside each metal atom, relaxed, undid that and relaxed again, and kept any form that was over 0.04 eV lower with no O–O or metal–metal bond. A wider search can still find lower ones. A sputtered or ALD film isn't made so, and its structure may differ.", "known_errors": "At 14 sites of seven such defects in two compositions, r²SCAN's search was repeated with about twice the starts and paths. Two, of F and Cl in an O's place, found lower starts and hadn't ended. Of the others' 14 lowest barriers, eight stayed within 0.05 eV, and six fell, by 3 to 23%, so a lower hop is often missed. Converged again in cells four times as large, in r²SCAN at the lower cutoff, 13 barriers moved by 0.06 eV (root mean square; 4% of their mean), and one of them by about 20%. Another, which moves 26 atoms, didn't converge there. At the same structures, 94 r²SCAN barriers, none of them O₂'s, differed in VASP by 0.05 eV (root mean square; 4% of their mean), and the oxide ion's by 9%. Against the RPA at the same structures, 131 barriers of F, Cl, N₂ and the oxide ion differed by 8% in r²SCAN, 4% in HSE06, 5% in DD-PBE0 and 14% in HISS (root mean squares, over their mean of 1.3 eV). These defects' prefactors weren't tested, and nor was the harmonic approximation.", "lab_check": "We know of no measured barrier or rate that is surely this defect's, so these values are unchecked.", "cell": {"atoms": "In72 O108", "side_Å": 13.43, "film's_density_g/cm³": 6.77}, "site": "cell 5, site 140, an O that was chosen beside its cell's widest void", "charges": [{"charge": "0", "start": {"it_is": "a triplet O₂ molecule", "bonds": ["O–O at 1.222 Å"], "its_anions": [{"atom": "O", "its_metals_(and_how_many_O_each_has)": "none", "Bader_charge_e": -0.1, "spin": 0.84}, {"atom": "O", "its_metals_(and_how_many_O_each_has)": "none", "Bader_charge_e": -0.12, "spin": 0.87}]}, "other_charges'_lowest_forms,_with_electrons_at_the_conduction_edge": {"−1": {"away_Å": 0.4, "over_this_start,_with_that_move_but_no_barrier_eV": {"r²SCAN": -0.48, "HSE06": -0.73, "DD-PBE0": -1.01, "HISS": -1.33, "HSE06, relaxed": -0.74}}, "−2": {"away_Å": 0.6, "over_this_start,_with_that_move_but_no_barrier_eV": {"r²SCAN": -0.66, "HSE06": -1.03, "DD-PBE0": -1.58, "HISS": -2.09, "HSE06, relaxed": -1.08}}}, "search": "12 relaxations at neighbouring places, 7 NEBs and 3 saddles, some of which may be the same", "hops": [{"hop": "O₂ moves to another place", "its_move_Å": 4.33, "saddles_on_the_way": 1, "film's_change": {"furthest_move": "O by 4.66 Å", "move_over_0.5_Å": "4 O and 1 In", "bonds_broken": "2 In–O", "bonds_made": "1 In–O"}, "saddle": {"its_unstable_mode_moves_most": "O", "bonds": ["O–O at 1.220 Å"], "its_anions": [{"atom": "O", "its_metals_(and_how_many_O_each_has)": "none", "Bader_charge_e": -0.08, "spin": 0.85}, {"atom": "O", "its_metals_(and_how_many_O_each_has)": "In at 2.44 Å (5 O)", "Bader_charge_e": -0.12, "spin": 0.85}], "moving_O's_metals": "In at 2.44 Å (5 O)", "atoms_within_3.5_Å_of_the_moving_O_xyz": "O 0.00 0.00 0.00; O -1.01 0.47 -0.50; In 0.12 1.17 2.14; O -1.48 -0.24 1.97; O 0.57 2.34 -0.62; O 0.28 -0.81 -2.40; O -0.67 -2.53 0.24; In 1.17 -2.23 -1.30; O 1.03 -0.84 2.59; In 0.43 1.38 -2.54; In -2.64 -1.62 0.24; O -1.45 2.54 1.56; O -2.96 -0.57 -1.59; In -0.71 -2.23 2.52; O 2.38 -2.48 0.34", "imaginary_wavenumber_cm⁻¹": 106}, "end": {"it_is": "a triplet O₂ molecule", "bonds": ["O–O at 1.221 Å"], "its_anions": [{"atom": "O", "its_metals_(and_how_many_O_each_has)": "In at 2.59 Å (5 O), In at 2.62 Å (4 O)", "Bader_charge_e": -0.18, "spin": 0.76}, {"atom": "O", "its_metals_(and_how_many_O_each_has)": "none", "Bader_charge_e": -0.03, "spin": 0.95}]}, "end_over_the_start_eV": {"r²SCAN": 0.23, "HSE06": 0.26, "DD-PBE0": 0.26, "HISS": 0.31}, "barrier_eV": {"r²SCAN": 1.36, "HSE06": 1.31, "DD-PBE0": 1.31, "HISS": 1.32, "HSE06, relaxed": 1.28}, "barrier's_range_across_methods": {"eV": 0.08, "percent_of_their_mean": 6}, "zero-point_change_eV": 0.03, "rates": {"100 °C": {"prefactor_THz": 0.25, "log10_of_the_rate_per_second": {"r²SCAN": -6.9, "HSE06": -6.4, "DD-PBE0": -6.4, "HISS": -6.5, "HSE06, relaxed": -5.9}, "range_in_decades": 1.0}, "250 °C": {"prefactor_THz": 0.28, "log10_of_the_rate_per_second": {"r²SCAN": -1.6, "HSE06": -1.2, "DD-PBE0": -1.2, "HISS": -1.3, "HSE06, relaxed": -0.9}, "range_in_decades": 0.7}, "400 °C": {"prefactor_THz": 0.29, "log10_of_the_rate_per_second": {"r²SCAN": 1.3, "HSE06": 1.6, "DD-PBE0": 1.6, "HISS": 1.6, "HSE06, relaxed": 1.9}, "range_in_decades": 0.6}}, "notes": ["At the end, relaxing in HSE06 led to another structure, with a move of 0.7 Å, so that has no value."]}], "notes": ["In r²SCAN, HSE06, DD-PBE0, HISS and relaxed HSE06, another charge's lowest form lies under the top of every hop that was found, so it may sooner change its charge in a film that has free electrons. Doing so in place may take more."]}], "note_on_the_runs": "A run of rough relaxations has up to four, with the time of all and the steps of the longest.", "run_times": ["rough r²SCAN relaxations of a search, in our DFT code, 3 runs (182 atoms): 1,621 to 6,905 s each on 8 vCPUs (Intel Xeon).", "rough r²SCAN bands, with their saddles and descents, in our DFT code, 7 runs (182 atoms): 582 to 6,504 s each on 8 vCPUs (AMD EPYC, Intel Xeon).", "r²SCAN saddle search and single point, in our DFT code (182 atoms): 869 s on 16 vCPUs (AMD EPYC).", "single points in HSE06, DD-PBE0, HISS, with the search for lower states, in our DFT code, 2 runs (182 atoms): 5,710 to 8,618 s each on 32 vCPUs (AMD EPYC).", "HSE06 saddle search and single point, in our DFT code (182 atoms): 3,086 s on 32 vCPUs (AMD EPYC).", "r²SCAN relaxation and single point, in our DFT code (182 atoms): 702 s on 16 vCPUs (AMD EPYC).", "HSE06 relaxation and single point, in our DFT code (182 atoms): 1,858 s on 32 vCPUs (AMD EPYC).", "the whole cell's rough r²SCAN force constants, by finite differences, in our DFT code (182 atoms): 401 s on one H100.", "the whole cell's rough r²SCAN force constants, by finite differences, in our DFT code (182 atoms): 16,981 s on 8 vCPUs (AMD EPYC)."]}